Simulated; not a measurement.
{"reaction": "Nb(CH3)3Cl2 + Cl → Nb(CH2)(CH3)2Cl2 + HCl", "what": "Abstraction in the gas: Cl takes H from C.", "about": "One reaction of two uncharged molecules in the gas. The first is a precursor for atomic layer or chemical vapour deposition, a fragment of one or the product of its earlier exchanges, and the other a co-reactant, etchant, by-product or radical that it may meet. Such reactions run where doses overlap, and are only analogues of those on a surface. The reaction was listed by rule, so the same pair may react faster in another way, and its molecules may never have been made. Each is taken as a monomer, though some, such as BH3 and many of Al's, dimerise. Formulas show which atoms are joined, and no multiple bonds.", "method": {"program": "PySCF 2.15.1, in Gaussian basis sets with density fitting. Elements beyond Kr have scalar-relativistic core potentials, and lighter ones no relativity.", "search": "The learned potential OrbMol-v2 searched each molecule's shapes, conformers and spins. It sought the path from random guesses with the bonds half made, and by drawing the free molecules together, and followed each saddle down on both sides. Isomers of one complex are taken to interconvert freely.", "structures": "The lowest few forms of each molecule and the lowest path's saddles were relaxed in ωB97X-D3(BJ), in def2-TZVP with def2-SVP on C and H. So were that path's intermediates, and the reactants' complex and the deepest one where the potential binds them by over 34 kJ/mol, in one whole spin. That functional also gave the harmonic vibrations (by finite differences), the dipoles, the Mayer bond orders and the Hirshfeld charges, whose free atoms are spherical, spin-restricted Hartree–Fock ones.", "energies": "Single points on those structures in def2-TZVPD, with no counterpoise correction. ωB97M-V is the main method, and each molecule has the spin that is lowest in it. Open shells are unrestricted, and so is a singlet saddle, pair's complex or molecule with a partly filled d shell, where ωB97X-D3(BJ) finds that lower. Those states were tested for stability only in that functional, from which the others start. The d⁰ molecules of Cr, Ru and Os were tested too, unless a doubt says otherwise, but are taken as open shells only where all four functionals prefer that by 8 kJ/mol or more, since exact exchange favours it. Other singlet molecules are restricted and untested. r²SCAN has no exact exchange, and usually puts barriers too low. Spin–orbit coupling is left out, but for the levels of free O, OH and halogen atoms, which are from separate first-order PBE0 runs in our DFT code.", "CCSD(T)": "On restricted Hartree–Fock orbitals with a frozen core, in def2-TZVPP, plus MP2's change on going to def2-QZVPP. It isn't extrapolated to a complete basis. Transition metals' outer s and p shells, and the d shells of Ga to Br and In to I, are correlated in these valence bases with no counterpoise correction, which overbinds their saddles and complexes (by up to 26 kJ/mol, or 39%, in a few tests in MP2).", "thermal_terms": "Ideal gases at 1 bar, of rigid rotors with unscaled harmonic vibrations, each in one conformer. The entropy of modes under about 100 cm⁻¹ is damped by Grimme's formula. All the methods share these terms.", "rates": "Transition-state theory from the free reactants over each saddle, with Eckart's tunnelling. That is in series with their meeting, as hard spheres 5 Å across, and with the products' parting, by detailed balance with such a meeting (or for a single product, with its falling apart at kT/h). They're forward rates, in the limit of high pressure, with any complex in a steady state. An error of 10 kJ/mol changes one eightfold at 300 °C. The shared entropies' error can be tenfold too, and isn't in the spread."}, "known_errors": ["Against measurements on small molecules, ωB97M-V missed three of our five marks. Its reaction enthalpies are off by 7 kJ/mol on average (8%) in 27 cases with no transition metal, which passed, and by 20 (24%) in 14 with one, which missed. Its 16 rates of abstraction are off threefold on average, which passed. Its 12 other rates are off twentyfold, and their changes between like cases by 106%, which missed. The worst are its only two of transition metals: Ti(NMe2)4 with NH3 is ten million times too slow, for no known reason, and Fe(CO)4 with H2, which changes spin, 20,000 times too fast. Its 20 activation energies are off by 7 kJ/mol (42%), which missed. In that order CCSD(T), which lacks that Ti case, is off by 6%, 16%, elevenfold, eightfold and 21%. Four more cases have no calculated rate. Nearly all the rates are of silanes and germanes, and none is of Mo, W, Ru, Rh or Ir, nor of an exchange between centres, a silylation, an addition to an oxo or a transfer of O.", "In 47 random cases with a rate, most of them small, a separate search from other random starts gave one over ten times higher in 1 (2%), by 300,000 times, and over ten times lower in 2.", "DFT refines only the potential's lowest saddle for a stage, unless that fails. "], "molecules": {"Nb(CH3)3Cl2": {"spin": "singlet", "reacting_bonds": ["C–H 1.10 Å, order 0.92"], "charges_e": ["Nb +0.79", "C -0.28"], "dipole_D": 0.05, "symmetry_number": 6}, "Cl": {"spin": "doublet", "dipole_D": 0.0, "symmetry_number": 1}, "Nb(CH2)(CH3)2Cl2": {"spin": "doublet", "charges_e": ["Nb +0.76"], "dipole_D": 0.62, "symmetry_number": 2}, "HCl": {"spin": "singlet", "reacting_bonds": ["Cl–H 1.28 Å, order 0.99"], "charges_e": ["Cl -0.13"], "dipole_D": 1.26, "symmetry_number": 1}}, "reaction_enthalpy_at_298_K_kJ_mol": {"ωB97M-V": -26.0, "PW6B95-D3(BJ)": -29.2, "PBE0-D3(BJ)": -31.9, "r²SCAN-D4": -42.3, "CCSD(T)": -21.3, "range": "21.0 kJ/mol, 70% of their mean size", "signs": "agree"}, "of_which_zero_point_kJ_mol": -16.2, "reaction_entropy_at_298_K_J_mol_K": 35.2, "ωB97M-V_reaction_free_energy_at_1_bar_kJ_mol": {"100 °C": -39.4, "200 °C": -43.4, "300 °C": -47.5, "400 °C": -51.6}, "paths": [{"whole_spin": "doublet", "tries": 208, "path": "The lowest found. A lower one may exist.", "stages": [{"saddle_between": "the reactants' complex and the products' complex, by descents on the potential, whose saddle is like this one", "imaginary_mode_cm-1": "1017i", "enthalpy_over_the_free_reactants_at_298_K_kJ_mol": {"ωB97M-V": -15.2, "PW6B95-D3(BJ)": -26.7, "PBE0-D3(BJ)": -35.8, "r²SCAN-D4": -51.1, "CCSD(T)": -14.5, "range": "36.6 kJ/mol, 128% of their mean size", "signs": "agree"}, "of_which_zero_point_kJ_mol": -17.0, "entropy_at_298_K_J_mol_K": -110.6, "parting": ["C–H 1.37 Å, order 0.42"], "forming": ["Cl–H 1.49 Å, order 0.56"], "other_bonds_between_the_two": ["Nb–Cl 3.47 Å, order 0.16"], "charge_on_the_first_reactants_atoms_e": 0.16, "spin_on_them": 0.64, "structure_Å": "Nb 0.00 0.00 0.00; C 0.38 -0.71 -1.96; H 0.64 -1.77 -1.96; H 1.26 -0.10 -2.27; H -0.46 -0.52 -2.63; C 1.28 1.56 0.64; H 2.31 1.20 0.80; H 0.88 1.95 1.60; H 1.28 2.38 -0.10; C -1.56 -0.71 1.32; H -2.46 -0.11 1.50; H -1.95 -1.58 0.34; H -1.32 -1.39 2.16; Cl 1.37 -1.59 0.96; Cl -1.53 1.56 -0.74; Cl -2.30 -2.48 -0.80"}], "lowest_complexes_found": [{"what": "the reactants' complex", "enthalpy_over_the_free_reactants_at_298_K_kJ_mol": {"ωB97M-V": -35.3, "PW6B95-D3(BJ)": -50.1, "PBE0-D3(BJ)": -47.6, "r²SCAN-D4": -54.1, "range": "18.8 kJ/mol, 40% of their mean size", "signs": "agree"}, "entropy_at_298_K_J_mol_K": -125.2, "parting": ["C–H 1.10 Å, order 0.92"], "forming": ["Cl–H 2.81 Å, order 0.00"], "other_bonds_between_the_two": ["Nb–Cl 2.55 Å, order 0.60", "Cl–Cl 2.49 Å, order 0.47"], "charge_on_the_first_reactants_atoms_e": 0.06, "spin_on_them": 0.5}]}], "rates": {"°C": [100, 200, 300, 400], "log10_rate_constant_cm3_per_molecule_and_s": {"ωB97M-V": [-10.2, -10.4, -10.5, -10.6], "PW6B95-D3(BJ)": [-9.4, -9.5, -9.7, -9.8], "PBE0-D3(BJ)": [-9.4, -9.4, -9.4, -9.4], "r²SCAN-D4": [-9.4, -9.3, -9.3, -9.3], "CCSD(T)": [-10.2, -10.5, -10.6, -10.6], "range": [0.8, 1.2, 1.3, 1.3]}, "ωB97M-V_log10_chance_per_collision": [-0.8, -1.0, -1.2, -1.3], "ωB97M-V_limited_at_300_°C_by": "a saddle", "ωB97M-V_tunnelling_factor_at_the_highest_saddle": [1.0, 1.0, 1.0, 1.0]}, "doubts": ["Some of these results are doubtful; see the notes after them."], "notes_on_the_results": {"doubts": ["In ωB97X-D3(BJ) Nb(CH2)(CH3)2Cl2 has a doublet form at least 174 kJ/mol lower, in which a new C–C bond has formed, so it may not last."]}, "run_times": ["search over shapes, conformers and spins, with the learned potential OrbMol-v2, 3 runs (2 to 15 atoms): 10 to 43 s each on 4 vCPUs (AMD EPYC).", "ωB97X-D3(BJ) relaxations and vibrations, and single points in four functionals, in PySCF, 2 runs (14 to 15 atoms): 662 to 2,094 s each on 8 vCPUs (AMD EPYC, Intel Xeon).", "ωB97X-D3(BJ) relaxations and vibrations, and single points in four functionals, in PySCF, 2 runs (1 to 2 atoms): 4 to 8 s each on 4 vCPUs (AMD EPYC).", "search for a reaction's path, with the learned potential OrbMol-v2, 2 runs (16 atoms): 364 to 406 s each on 16 vCPUs (AMD EPYC).", "ωB97X-D3(BJ) saddle search and vibrations, and single points in four functionals, in PySCF (16 atoms): 2,418 s on 8 vCPUs (Intel Xeon).", "ωB97X-D3(BJ) relaxation of a complex, its vibrations, and single points in four functionals, in PySCF (16 atoms): 2,108 s on 8 vCPUs (AMD EPYC).", "CCSD(T) in a triple-zeta basis, and MP2 in that and a quadruple-zeta one, in PySCF, 2 runs (14 to 16 atoms): 8,591 to 23,499 s each on 32 vCPUs (AMD EPYC).", "CCSD(T) in a triple-zeta basis, and MP2 in that and a quadruple-zeta one, in PySCF (15 atoms): 2,659 s on 16 vCPUs (Intel Xeon).", "CCSD(T) in a triple-zeta basis, and MP2 in that and a quadruple-zeta one, in PySCF, 2 runs (1 to 2 atoms): 4 s each on 4 vCPUs (AMD EPYC)."]}